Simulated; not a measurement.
{"material": "P6₃22 SrTa₄O₁₁(10-12) on Pnma LaLuO₃(001)", "family": "junctions of semiconductors and insulators", "design": {"substrate": "LaLuO3", "film": "SrTa4O11", "fit": 1}, "method": "One abrupt interface between two stoichiometric slabs in vacuum, at 0 K, with the film strained to the substrate. Indices are on the axes of each space group's standard setting. Each crystal was relaxed beforehand in r²SCAN+rVV10 in VASP. The learned potential PET-MAD ranked its faces and endings, and with D3 chose the arrangement, and but for magnetic metals and some other magnets set the film's thinning and inner displacements and each slab's far face, which DFT holds as they are. r²SCAN+rVV10 in our DFT code (PAW, 480 eV, dipole correction) relaxed up to 6 Å on each side of the interface, and the same atoms of each slab alone, for up to three pairs of endings. The values are those of the pair with the highest work of separation less the cost of its two cuts, which is the potential's less what the bare slabs gain in DFT. Band edges are those of the unstrained bulk crystals in HSE06, plus any spin–orbit shift from r²SCAN in VASP, lined up by the atoms' potentials in each slab's middle, and followed to the interface along any field there.", "check_against_measurements": {"summary": "The valence offsets were compared with published measurements on 103 pairs, whatever face was measured, and the conduction offsets on 40, many of them derived from measured gaps. They were 0.91 and 0.93 eV off (root mean square). Half of the valence offsets were within 0.38 eV, but 19 missed by over 1 eV, and the worst by 3.9 eV. Sorted afterwards, those with a face that is said to be made neutral by a partly filled plane, or with a warning of a field, did no better than predicting no change, and those with a gap of over 6 eV were about 1.2 eV off. The work and the dipole are unchecked. About a fifth of the library was added after this comparison: most of its magnets, ordered alloys and semimetals, every crystal of over 24 atoms, and those with Pr, Nd or a noble gas.", "properties": {"valence offset": {"bar": "missed, with a mean error in a change of 0.92 eV, against a bar of 0.35 and 1.76 for predicting no change", "least_change_taken_as_resolved": "0.95 eV"}, "conduction offset": {"bar": "missed, with a mean error in a change of 0.70 eV, against a bar of 0.35 and 1.42 for predicting no change", "least_change_taken_as_resolved": "0.95 eV"}}}, "known_limit": "Where our DFT code holds a lanthanide's 4f shell in the core, it uses pslibrary's PAW files with an added f projector. That projector was set by agreement with VASP, so a repeat in VASP isn't wholly independent.", "warnings": ["The 4f electrons of Lu are held in the core, as for a trivalent atom, by pslibrary's PAW files with an added f projector that was set by agreement with VASP.", "Only those faces of SrTa₄O₁₁ that have small cells were tried, so it may have one of lower energy.", "Nothing tests how far the two crystals would react in time, or whether this interface could be grown. Other faces, endings or oxygen contents can give very different values."], "caution": "Some of these results are doubtful; see the notes after them.", "substrate": {"formula": "LaLuO3", "space_group": "Pnma", "lattice_lengths_A": [5.956, 8.295, 5.778], "face": "(001)", "cells_in_the_ending": 1, "outer_planes_before_relaxing": "O₂, O at 0.5 Å, La₂Lu₂ at 1.1 Å, O at 1.8 Å", "on_the_relaxed_bare_face": "each element's outermost atom lies at a depth of 0.0 Å for O, 0.7 Å for La and 0.9 Å for Lu", "hse06_gap_eV": 6.56, "r2scan_rvv10_gap_without_spin_orbit_coupling_eV": 5.11, "spin_orbit_coupling_included": true, "bare_ionisation_energy_eV": 6.13, "bare_electron_affinity_eV": -0.43}, "film": {"formula": "SrTa4O11", "space_group": "P6_322", "lattice_lengths_A": [6.243, 6.243, 12.349], "face": "(10-12)", "cells_in_the_ending": 1, "outer_planes_before_relaxing": "Ta₂O₂, O₃ at 0.5 Å, O₃ at 0.6 Å, SrTaO at 1.0 Å", "on_the_relaxed_bare_face": "each element's outermost atom lies at a depth of 0.0 Å for O, 0.8 Å for Ta and 1.2 Å for Sr", "note": "The lattice lengths are the unstrained crystal's, and the bare levels the strained film's.", "hse06_gap_eV": 4.91, "r2scan_rvv10_gap_without_spin_orbit_coupling_eV": 4.09, "spin_orbit_coupling_included": true, "bare_ionisation_energy_eV": 7.85, "bare_electron_affinity_eV": 2.94}, "fit": "1 cell of SrTa₄O₁₁(10-12) on 2 of LaLuO₃(001), with [1-210] along [100], in 98.8 Å² and 300 atoms; the film is strained by +1.1% and −4.6% in the plane and +1.8% along its normal", "values": {"valence_offset_eV": -0.1, "conduction_offset_eV": -1.74, "work_of_separation_J_per_m2": 2.13, "shortest_distance_across_A": 1.99, "interface_dipole_eV": 1.62, "alignment": "between types I and II, as the two valence edges are nearly level"}, "standard_errors": {}, "definitions": {"valence_offset_eV": "The film's valence edge less the substrate's.", "conduction_offset_eV": "The film's conduction edge less the substrate's.", "work_of_separation_J_per_m2": "The energy to part the interface into two relaxed slabs, with the film still strained.", "shortest_distance_across_A": "The shortest distance between an atom of the substrate and one of the film.", "interface_dipole_eV": "How far joining raises the film's levels against the substrate's, from where a common vacuum level puts them."}, "search": ["the learned potential PET-MAD, with D3's dispersion, relaxed 32 placings of 2 pairs of endings, and has a work of separation of 2.17 J/m² for this one", "LaLuO₃ ends, before relaxing and in one cell of its face, in O₂, O at 0.5 Å, La₂Lu₂ at 1.1 Å, O at 1.8 Å", "SrTa₄O₁₁ ends, before relaxing and in one cell of its face, in Ta₂O₂, O₃ at 0.5 Å, O₃ at 0.6 Å, SrTaO at 1.0 Å", "SrTa₄O₁₁ is chiral, and the search may have laid it in either hand"], "other_endings": ["in the same DFT with SrTa₄O₁₁ ending in O, Ta₂O₂ at 1.2 Å, O₅ at 1.7 Å, SrTaO at 2.1 Å (the cut goes through a plane of Ta₂O₄, and leaves it partly filled, with O), which ranks 0.37 J/m² behind: valence offset −0.25 eV, conduction offset −1.89 eV, dipole +2.32 eV and work of separation 1.71 J/m², with a bare ionisation energy of 8.70 eV for SrTa₄O₁₁ and Ta–O nearest across (its joined cell's furthest atom, of O, moved 1.45 Å; less sure, for a rearranged joined cell and a rearranged bare slab)"], "bonding": "shortest distance across 1.99 Å (Ta–O, the film's atom first); contacts within 1.17 times their covalent radii and 0.7 Å of both atoms' shortest: Ta–O 5.1 per nm² at 1.99–2.26 Å, O–Lu 5.1 per nm² at 2.24–2.91 Å, O–La 7.1 per nm² at 2.50–2.90 Å", "structure": {"cell_A": [[5.956, 0.0, 0.0], [0.0, 16.59, 0.0], [0.0, 0.0, 53.76]], "symbols": "O O O La Lu Lu La O O O O O O La Lu Lu La O O O O O O La Lu Lu La O O O O O O La Lu Lu La O O O O O O La Lu Lu La O O O O O O La Lu Lu La O O O O O O La Lu Lu La O O O O O O La Lu Lu La O O O O O O La Lu Lu La O O O O O O La Lu Lu La O O O O O O La Lu Lu La O O O O O O La Lu Lu La O O O O O O La Lu Lu La O O O O O O La Lu Lu La O O O O O Ta Ta O O O O O O Sr Ta O O Ta Ta O O O O Sr Ta O O O O O O Ta Ta O O O O Ta Ta O O O O O O Sr Ta O O Ta Ta O O O O Sr Ta O O O O O O Ta Ta O O O O Ta Ta O O O O O O Sr Ta O O Ta Ta O O O O Sr Ta O O O O O O Ta Ta O O O O Ta Ta O O O O O O Sr Ta O O Ta Ta O O O O Sr Ta O O O O O O Ta Ta O O O O Ta Ta O O O O O O Sr Ta O O Ta Ta O O O O Sr Ta O O O O O O Ta Ta O O", "substrate_atoms": 140, "positions_from_the_learned_potential_A": [[2.16, 3.97, 6.79], [2.16, 0.17, 6.79], [0.39, 6.22, 7.18], [3.18, 2.07, 7.54], [0.2, 16.57, 7.66], [0.2, 4.17, 7.66], [2.84, 6.22, 7.37], [5.61, 2.07, 7.87], [4.22, 4.7, 8.72], [4.22, 7.74, 8.72], [1.04, 4.44, 9.54], [1.04, 7.99, 9.54], [2.7, 2.07, 9.8], [5.63, 6.22, 10.36], [3.0, 16.58, 10.46], [3.0, 4.16, 10.46], [0.31, 2.07, 10.59], [3.26, 6.22, 11.17], [4.75, 3.59, 11.64], [4.75, 0.56, 11.64], [1.8, 3.64, 12.24], [1.8, 0.51, 12.24], [0.28, 6.22, 12.7], [3.27, 2.07, 13.3], [0.0, 0.0, 13.38], [0.0, 4.15, 13.38], [2.69, 6.22, 13.45], [5.67, 2.07, 14.05], [4.15, 4.66, 14.51], [4.15, 7.78, 14.51], [1.18, 4.66, 15.13], [1.18, 7.78, 15.13], [2.7, 2.07, 15.59], [5.67, 6.22, 16.18], [2.98, 0.0, 16.26], [2.98, 4.15, 16.26], [0.29, 2.07, 16.34], [3.26, 6.22, 16.94], [4.78, 3.64, 17.39], [4.78, 0.51, 17.39], [1.8, 3.64, 18.02], [1.8, 0.51, 18.02], [0.28, 6.22, 18.48], [3.27, 2.07, 19.07], [0.0, 0.0, 19.15], [0.0, 4.15, 19.15], [2.69, 6.22, 19.23], [5.67, 2.07, 19.83], [4.15, 4.66, 20.28], [4.15, 7.78, 20.28], [1.25, 4.65, 20.88], [1.22, 7.74, 20.86], [2.72, 2.07, 21.33], [5.67, 6.19, 21.92], [3.02, 0.07, 22.11], [3.03, 4.11, 22.08], [0.36, 2.01, 22.04], [3.29, 6.19, 22.73], [5.03, 3.76, 22.87], [4.95, 0.4, 23.02], [1.99, 3.54, 23.92], [1.81, 0.51, 24.0], [0.41, 6.19, 24.13], [2.88, 2.01, 25.62], [5.79, 0.13, 24.98], [5.95, 4.1, 24.7], [2.58, 6.02, 25.04], [5.27, 2.24, 25.7], [4.46, 4.9, 25.96], [4.26, 7.52, 25.68], [2.16, 12.27, 6.79], [2.16, 8.47, 6.79], [0.39, 14.52, 7.18], [3.18, 10.37, 7.54], [0.2, 8.27, 7.66], [0.2, 12.47, 7.66], [2.84, 14.52, 7.37], [5.61, 10.37, 7.87], [4.22, 13.0, 8.72], [4.22, 16.03, 8.72], [1.04, 12.74, 9.54], [1.04, 16.29, 9.54], [2.7, 10.37, 9.8], [5.63, 14.51, 10.36], [3.0, 8.28, 10.46], [3.0, 12.46, 10.46], [0.31, 10.37, 10.59], [3.26, 14.52, 11.17], [4.75, 11.88, 11.64], [4.75, 8.86, 11.64], [1.8, 11.93, 12.24], [1.8, 8.81, 12.24], [0.28, 14.52, 12.7], [3.27, 10.37, 13.3], [0.0, 8.3, 13.38], [0.0, 12.44, 13.38], [2.69, 14.52, 13.45], [5.67, 10.37, 14.05], [4.15, 12.95, 14.51], [4.15, 16.08, 14.51], [1.18, 12.95, 15.13], [1.18, 16.08, 15.13], [2.7, 10.37, 15.59], [5.67, 14.52, 16.18], [2.98, 8.3, 16.26], [2.98, 12.44, 16.26], [0.29, 10.37, 16.34], [3.26, 14.52, 16.94], [4.78, 11.93, 17.39], [4.78, 8.81, 17.39], [1.8, 11.93, 18.02], [1.8, 8.81, 18.02], [0.28, 14.52, 18.48], [3.27, 10.37, 19.07], [0.0, 8.3, 19.15], [0.0, 12.44, 19.15], [2.69, 14.52, 19.23], [5.67, 10.37, 19.83], [4.15, 12.95, 20.28], [4.15, 16.08, 20.28], [1.17, 12.93, 20.94], [1.2, 16.13, 20.92], [2.71, 10.38, 21.41], [5.62, 14.56, 21.96], [2.99, 8.24, 22.03], [2.98, 12.44, 22.08], [0.27, 10.44, 22.15], [3.19, 14.55, 22.64], [4.79, 11.98, 23.24], [4.79, 8.86, 23.17], [1.82, 12.05, 23.99], [1.77, 8.83, 23.73], [0.18, 14.55, 24.19], [3.3, 10.21, 24.75], [0.1, 8.39, 24.98], [5.9, 12.43, 25.15], [2.4, 14.58, 24.8], [5.46, 10.38, 25.51], [4.07, 13.33, 26.04], [3.88, 16.2, 25.73], [5.88, 15.12, 46.97], [2.77, 4.65, 46.51], [4.3, 15.47, 46.12], [5.14, 7.35, 46.12], [1.79, 9.96, 46.34], [3.44, 7.2, 46.78], [1.04, 1.43, 46.07], [0.69, 12.61, 46.14], [0.89, 6.67, 46.42], [2.53, 14.91, 46.47], [3.11, 2.53, 45.71], [0.42, 10.81, 45.58], [5.22, 9.15, 45.68], [4.43, 0.53, 45.33], [1.11, 14.27, 45.25], [2.42, 5.92, 45.33], [4.83, 14.32, 44.82], [4.58, 6.23, 44.78], [4.57, 11.51, 44.77], [5.2, 2.94, 44.44], [3.17, 9.5, 44.3], [0.3, 1.27, 44.45], [2.56, 13.52, 44.2], [0.86, 5.13, 44.28], [0.86, 15.92, 44.24], [1.11, 10.68, 43.86], [3.19, 4.48, 43.9], [1.82, 2.18, 43.65], [5.17, 4.65, 43.51], [4.26, 12.88, 43.49], [2.54, 7.21, 43.53], [0.29, 13.27, 43.4], [3.13, 11.52, 42.56], [5.57, 1.1, 42.4], [1.21, 11.91, 42.27], [2.21, 3.59, 42.34], [4.76, 6.06, 42.19], [0.25, 3.86, 42.01], [4.11, 14.06, 41.9], [3.8, 8.95, 41.92], [3.94, 3.19, 41.79], [5.38, 11.44, 41.89], [0.22, 15.43, 41.69], [3.15, 7.06, 41.69], [2.28, 5.3, 41.43], [1.62, 13.33, 41.11], [3.93, 10.57, 40.87], [5.42, 2.27, 40.87], [1.75, 10.57, 40.87], [1.64, 2.27, 40.87], [1.62, 7.8, 40.63], [2.28, 15.84, 40.32], [0.21, 5.79, 40.15], [3.18, 14.1, 40.16], [5.42, 9.74, 39.85], [3.93, 1.4, 39.88], [3.81, 12.24, 39.85], [4.09, 7.11, 39.83], [0.21, 0.72, 39.79], [4.75, 15.12, 39.52], [2.15, 0.99, 39.38], [1.24, 9.27, 39.39], [5.55, 3.51, 39.34], [3.17, 9.71, 39.18], [0.2, 7.83, 38.42], [2.57, 14.03, 38.26], [4.22, 8.26, 38.22], [5.12, 16.55, 38.23], [1.77, 2.41, 38.09], [3.19, 0.22, 37.82], [1.11, 10.42, 37.78], [0.95, 16.13, 37.72], [2.44, 7.79, 37.75], [0.83, 5.3, 37.75], [3.19, 11.75, 37.46], [0.2, 3.44, 37.44], [5.26, 1.7, 37.29], [4.6, 9.73, 36.96], [0.95, 6.97, 36.73], [2.44, 15.26, 36.73], [4.73, 6.97, 36.73], [4.62, 15.26, 36.73], [4.6, 4.2, 36.49], [5.26, 12.24, 36.18], [3.19, 2.19, 36.01], [0.2, 10.49, 36.02], [2.44, 6.13, 35.71], [0.95, 14.39, 35.74], [0.83, 8.64, 35.71], [1.11, 3.51, 35.68], [3.19, 13.71, 35.65], [1.77, 11.52, 35.37], [5.12, 13.98, 35.24], [4.22, 5.67, 35.24], [2.57, 16.5, 35.2], [0.2, 6.11, 35.04], [3.17, 4.23, 34.28], [5.55, 10.43, 34.12], [1.24, 4.66, 34.08], [2.14, 12.95, 34.09], [4.75, 15.4, 33.95], [0.21, 13.21, 33.67], [4.09, 6.82, 33.64], [3.8, 1.7, 33.61], [3.92, 12.53, 33.57], [5.42, 4.19, 33.61], [0.21, 8.15, 33.31], [3.18, 16.43, 33.3], [2.28, 14.69, 33.14], [1.62, 6.13, 32.82], [3.93, 3.37, 32.59], [5.42, 11.66, 32.59], [1.75, 3.37, 32.59], [1.64, 11.66, 32.59], [1.62, 0.6, 32.35], [2.29, 8.63, 32.09], [0.2, 15.08, 31.85], [3.15, 6.87, 31.85], [5.41, 2.53, 31.49], [3.93, 10.76, 31.67], [3.79, 5.0, 31.55], [4.13, 16.5, 31.55], [0.22, 10.06, 31.42], [4.76, 7.86, 31.23], [2.19, 10.34, 31.18], [1.25, 2.03, 31.14], [5.58, 12.82, 31.07], [3.16, 2.48, 30.86], [0.27, 0.59, 30.13], [2.5, 6.81, 30.03], [4.27, 1.01, 29.97], [5.09, 9.21, 29.91], [1.8, 11.75, 29.83], [3.11, 9.49, 29.57], [1.12, 3.0, 29.34], [0.86, 14.55, 29.47], [0.77, 8.64, 29.21], [2.55, 0.43, 29.46], [3.09, 4.52, 29.24], [0.24, 12.66, 29.1], [5.23, 10.96, 29.02], [4.41, 2.38, 28.45], [1.06, 16.16, 28.46], [2.35, 7.99, 28.27], [4.87, 16.3, 28.53], [4.46, 7.89, 28.44], [4.47, 13.53, 28.63], [5.47, 4.91, 28.3], [3.14, 11.54, 27.89], [0.15, 3.01, 27.71], [2.53, 15.23, 27.59], [0.73, 7.24, 26.86], [1.1, 1.27, 27.31], [0.88, 12.58, 27.3], [2.93, 6.26, 27.52], [1.37, 3.9, 26.53], [4.96, 6.43, 27.2], [4.35, 14.87, 27.28], [2.48, 9.32, 26.91], [0.25, 15.35, 26.73]], "relaxed_positions_A": [[2.16, 3.97, 6.79], [2.16, 0.17, 6.79], [0.39, 6.22, 7.18], [3.18, 2.07, 7.54], [0.2, 16.57, 7.66], [0.2, 4.17, 7.66], [2.84, 6.22, 7.37], [5.61, 2.07, 7.87], [4.22, 4.7, 8.72], [4.22, 7.74, 8.72], [1.04, 4.44, 9.54], [1.04, 7.99, 9.54], [2.7, 2.07, 9.8], [5.63, 6.22, 10.36], [3.0, 16.58, 10.46], [3.0, 4.16, 10.46], [0.31, 2.07, 10.59], [3.26, 6.22, 11.17], [4.75, 3.59, 11.64], [4.75, 0.56, 11.64], [1.8, 3.64, 12.24], [1.8, 0.51, 12.24], [0.28, 6.22, 12.7], [3.27, 2.07, 13.3], [0.0, 0.0, 13.38], [0.0, 4.15, 13.38], [2.69, 6.22, 13.45], [5.67, 2.07, 14.05], [4.15, 4.66, 14.51], [4.15, 7.78, 14.51], [1.18, 4.66, 15.13], [1.18, 7.78, 15.13], [2.7, 2.07, 15.59], [5.67, 6.22, 16.18], [2.98, 0.0, 16.26], [2.98, 4.15, 16.26], [0.29, 2.07, 16.34], [3.26, 6.22, 16.94], [4.78, 3.64, 17.39], [4.78, 0.51, 17.39], [1.8, 3.64, 18.02], [1.8, 0.51, 18.02], [0.28, 6.22, 18.48], [3.27, 2.07, 19.07], [0.0, 0.0, 19.15], [0.0, 4.15, 19.15], [2.69, 6.22, 19.23], [5.67, 2.07, 19.83], [4.15, 4.66, 20.28], [4.15, 7.78, 20.28], [1.24, 4.64, 20.88], [1.21, 7.79, 20.87], [2.73, 2.06, 21.36], [5.68, 6.2, 21.92], [3.02, 0.07, 22.09], [3.03, 4.11, 22.06], [0.34, 2.02, 22.04], [3.28, 6.19, 22.71], [5.0, 3.76, 22.9], [4.92, 0.4, 23.06], [1.97, 3.54, 23.89], [1.8, 0.5, 24.0], [0.41, 6.18, 24.16], [2.89, 2.02, 25.57], [5.8, 0.11, 24.97], [5.95, 4.11, 24.69], [2.61, 6.03, 25.02], [5.29, 2.24, 25.71], [4.47, 4.89, 25.97], [4.3, 7.51, 25.68], [2.16, 12.27, 6.79], [2.16, 8.47, 6.79], [0.39, 14.52, 7.18], [3.18, 10.37, 7.54], [0.2, 8.27, 7.66], [0.2, 12.47, 7.66], [2.84, 14.52, 7.37], [5.61, 10.37, 7.87], [4.22, 13.0, 8.72], [4.22, 16.03, 8.72], [1.04, 12.74, 9.54], [1.04, 16.29, 9.54], [2.7, 10.37, 9.8], [5.63, 14.51, 10.36], [3.0, 8.28, 10.46], [3.0, 12.46, 10.46], [0.31, 10.37, 10.59], [3.26, 14.52, 11.17], [4.75, 11.88, 11.64], [4.75, 8.86, 11.64], [1.8, 11.93, 12.24], [1.8, 8.81, 12.24], [0.28, 14.52, 12.7], [3.27, 10.37, 13.3], [0.0, 8.3, 13.38], [0.0, 12.44, 13.38], [2.69, 14.52, 13.45], [5.67, 10.37, 14.05], [4.15, 12.95, 14.51], [4.15, 16.08, 14.51], [1.18, 12.95, 15.13], [1.18, 16.08, 15.13], [2.7, 10.37, 15.59], [5.67, 14.52, 16.18], [2.98, 8.3, 16.26], [2.98, 12.44, 16.26], [0.29, 10.37, 16.34], [3.26, 14.52, 16.94], [4.78, 11.93, 17.39], [4.78, 8.81, 17.39], [1.8, 11.93, 18.02], [1.8, 8.81, 18.02], [0.28, 14.52, 18.48], [3.27, 10.37, 19.07], [0.0, 8.3, 19.15], [0.0, 12.44, 19.15], [2.69, 14.52, 19.23], [5.67, 10.37, 19.83], [4.15, 12.95, 20.28], [4.15, 16.08, 20.28], [1.16, 12.9, 20.94], [1.19, 16.15, 20.93], [2.72, 10.37, 21.46], [5.64, 14.55, 21.96], [2.99, 8.23, 22.03], [2.98, 12.44, 22.07], [0.26, 10.42, 22.13], [3.17, 14.55, 22.62], [4.79, 12.0, 23.24], [4.81, 8.83, 23.17], [1.82, 12.07, 23.98], [1.8, 8.77, 23.76], [0.17, 14.55, 24.21], [3.3, 10.22, 24.72], [0.1, 8.39, 24.98], [5.9, 12.43, 25.12], [2.41, 14.57, 24.79], [5.48, 10.38, 25.48], [4.08, 13.31, 26.04], [3.89, 16.2, 25.74], [5.88, 15.13, 46.97], [2.78, 4.66, 46.51], [4.31, 15.47, 46.12], [5.15, 7.35, 46.11], [1.79, 9.97, 46.34], [3.44, 7.2, 46.77], [1.04, 1.43, 46.07], [0.7, 12.62, 46.13], [0.9, 6.67, 46.42], [2.53, 14.91, 46.47], [3.12, 2.53, 45.7], [0.43, 10.82, 45.57], [5.22, 9.16, 45.68], [4.44, 0.54, 45.32], [1.11, 14.28, 45.25], [2.42, 5.92, 45.32], [4.84, 14.32, 44.82], [4.58, 6.23, 44.77], [4.57, 11.52, 44.76], [5.21, 2.94, 44.43], [3.18, 9.5, 44.29], [0.3, 1.27, 44.44], [2.57, 13.52, 44.19], [0.87, 5.13, 44.27], [0.86, 15.92, 44.23], [1.11, 10.68, 43.86], [3.2, 4.49, 43.9], [1.82, 2.19, 43.64], [5.17, 4.66, 43.5], [4.26, 12.88, 43.49], [2.54, 7.22, 43.53], [0.29, 13.27, 43.39], [3.13, 11.52, 42.55], [5.57, 1.1, 42.39], [1.21, 11.91, 42.26], [2.21, 3.59, 42.34], [4.76, 6.07, 42.18], [0.25, 3.86, 42.01], [4.12, 14.06, 41.89], [3.8, 8.96, 41.92], [3.94, 3.19, 41.78], [5.39, 11.44, 41.88], [0.22, 15.44, 41.68], [3.15, 7.06, 41.68], [2.28, 5.3, 41.42], [1.62, 13.33, 41.1], [3.93, 10.57, 40.87], [5.42, 2.28, 40.87], [1.75, 10.57, 40.87], [1.64, 2.28, 40.87], [1.63, 7.81, 40.63], [2.28, 15.84, 40.31], [0.21, 5.79, 40.14], [3.18, 14.1, 40.15], [5.42, 9.74, 39.84], [3.93, 1.41, 39.88], [3.81, 12.25, 39.84], [4.09, 7.11, 39.82], [0.22, 0.73, 39.78], [4.75, 15.13, 39.51], [2.15, 1.0, 39.37], [1.24, 9.28, 39.38], [5.55, 3.51, 39.33], [3.18, 9.71, 39.17], [0.2, 7.84, 38.41], [2.57, 14.03, 38.26], [4.22, 8.27, 38.21], [5.13, 16.55, 38.22], [1.77, 2.42, 38.08], [3.19, 0.23, 37.81], [1.11, 10.43, 37.77], [0.95, 16.14, 37.71], [2.45, 7.8, 37.75], [0.83, 5.3, 37.75], [3.19, 11.75, 37.45], [0.21, 3.45, 37.44], [5.26, 1.7, 37.28], [4.6, 9.73, 36.96], [0.96, 6.97, 36.72], [2.44, 15.27, 36.73], [4.73, 6.97, 36.72], [4.62, 15.27, 36.73], [4.6, 4.21, 36.49], [5.26, 12.24, 36.17], [3.19, 2.19, 36.0], [0.21, 10.5, 36.01], [2.44, 6.14, 35.7], [0.95, 14.4, 35.74], [0.83, 8.65, 35.7], [1.11, 3.51, 35.68], [3.19, 13.72, 35.64], [1.77, 11.53, 35.37], [5.13, 13.99, 35.23], [4.22, 5.68, 35.24], [2.57, 16.5, 35.19], [0.2, 6.11, 35.03], [3.18, 4.24, 34.27], [5.55, 10.43, 34.12], [1.25, 4.67, 34.07], [2.15, 12.95, 34.08], [4.75, 15.41, 33.94], [0.22, 13.22, 33.67], [4.09, 6.83, 33.63], [3.81, 1.7, 33.6], [3.93, 12.54, 33.57], [5.42, 4.2, 33.6], [0.21, 8.15, 33.31], [3.18, 16.44, 33.3], [2.28, 14.69, 33.14], [1.62, 6.13, 32.82], [3.93, 3.37, 32.58], [5.42, 11.67, 32.58], [1.75, 3.37, 32.58], [1.64, 11.67, 32.58], [1.63, 0.61, 32.34], [2.29, 8.64, 32.09], [0.21, 15.09, 31.83], [3.15, 6.88, 31.82], [5.42, 2.53, 31.49], [3.93, 10.75, 31.67], [3.79, 5.0, 31.55], [4.13, 16.5, 31.56], [0.22, 10.07, 31.43], [4.76, 7.85, 31.23], [2.18, 10.35, 31.17], [1.25, 2.03, 31.11], [5.58, 12.81, 31.07], [3.17, 2.48, 30.86], [0.28, 0.58, 30.13], [2.49, 6.81, 30.03], [4.27, 1.0, 29.96], [5.09, 9.22, 29.9], [1.8, 11.75, 29.83], [3.1, 9.49, 29.56], [1.12, 2.99, 29.33], [0.88, 14.54, 29.47], [0.78, 8.65, 29.22], [2.56, 0.42, 29.46], [3.09, 4.51, 29.22], [0.24, 12.68, 29.09], [5.22, 10.97, 29.03], [4.42, 2.37, 28.46], [1.06, 16.16, 28.44], [2.35, 8.0, 28.25], [4.88, 16.27, 28.55], [4.46, 7.9, 28.44], [4.47, 13.53, 28.64], [5.49, 4.9, 28.3], [3.15, 11.55, 27.88], [0.15, 3.02, 27.67], [2.53, 15.23, 27.58], [0.74, 7.26, 26.87], [1.12, 1.27, 27.31], [0.86, 12.58, 27.28], [2.95, 6.26, 27.53], [1.39, 3.9, 26.52], [4.97, 6.43, 27.2], [4.35, 14.87, 27.26], [2.5, 9.32, 26.91], [0.25, 15.36, 26.72]], "largest_force_eV_per_A": 0.075}, "notes_on_the_results": {"warnings": ["In the slab of SrTa₄O₁₁, the elements' potentials have shifted from the bulk's by amounts that differ by 0.28 eV, and their mean places its edges.", "Alone, the slab of SrTa₄O₁₁ has rearranged, moving an atom of O by 2.0 Å. Its bare levels are that slab's, and the work is measured against it."]}, "run_times": ["structure search with the learned potential PET-MAD and D3 (300 atoms): 1,391 s on 16 vCPUs (AMD EPYC).", "r²SCAN+rVV10 potentials and edges of a bulk crystal in our DFT code (20 atoms): 13 s on 16 vCPUs (AMD EPYC).", "HSE06 band edges of a bulk crystal in our DFT code (20 atoms): 108 s on 60 vCPUs (AMD EPYC).", "r²SCAN+rVV10 potentials and edges of a bulk crystal in our DFT code (32 atoms): 9 s on 16 vCPUs (AMD EPYC).", "HSE06 band edges of a bulk crystal in our DFT code (32 atoms): 24 s on 60 vCPUs (AMD EPYC).", "r²SCAN+rVV10 relaxation of a slab in our DFT code, 3 runs (300 atoms): 2,285 to 5,693 s each on 60 vCPUs (AMD EPYC, Intel Xeon).", "r²SCAN+rVV10 single point of a slab in our DFT code, 2 runs (300 atoms): 910 to 1,003 s each on 60 vCPUs (AMD EPYC).", "r²SCAN+rVV10 relaxation of a slab in our DFT code (140 atoms): 1,298 s on 16 vCPUs (AMD EPYC).", "r²SCAN+rVV10 single point of a slab in our DFT code (140 atoms): 435 s on 16 vCPUs (AMD EPYC).", "r²SCAN+rVV10 relaxation of a slab in our DFT code, 2 runs (160 atoms): 358 to 421 s each on 16 vCPUs (AMD EPYC).", "r²SCAN+rVV10 single point of a slab in our DFT code, 2 runs (160 atoms): 125 to 131 s each on 16 vCPUs (AMD EPYC)."]}